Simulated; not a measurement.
{"material": "amorphous Si₅₉Sr₃₅Al₆ oxide", "family": "silicate, aluminate and oxynitride glasses", "design": {"Al": 6, "Mg": 0, "Sr": 35, "La": 0, "Y": 0, "Sc": 0, "Ta": 0, "Ti": 0, "nitrogen": 0}, "nominal_atomic_percent": {"Si": 22.52, "Sr": 13.36, "Al": 2.29, "O": 61.83}, "method": "One small cell of this glass, which a learned potential quenched from the melt. r²SCAN in the DFT code relaxed the atoms without spin, in a cell whose volume the potential had set, and HSE06 was run on the result. A gap lies between a cell's highest filled and lowest empty levels at Γ, so tail and defect states count. The formation energy is from the elements' crystals and O₂ and N₂ molecules, with no correction. The quench is many orders of magnitude faster than any real melt's, and the glass has no hydrogen or pores, so a deposited film may be denser or lighter. This composition may crystallise or unmix when it is really melted.", "check_against_measurements": "None of these values has been checked against measurements.", "atoms_in_the_cell": {"Al": 2, "O": 49, "Si": 18, "Sr": 10}, "shows_crystalline_order": false, "formation_energy_ev_per_atom": -3.079, "r2scan_gap_ev": 4.113, "hse06_gap_ev": 5.17, "relaxation": {"converged": true, "steps": 7, "energy_change_ev": -0.15, "largest_force_left_ev_per_angstrom": 0.054}, "structure_from_the_learned_potential": {"cubic_cell_side_angstrom": 10.547, "positions_angstrom": {"Al": [[9.224, 8.626, 1.112], [1.436, 7.939, 5.231]], "O": [[10.083, 2.23, 1.51], [5.856, 9.914, 0.274], [1.22, 1.675, 3.497], [3.813, 3.301, 7.136], [4.121, 6.273, 8.537], [2.145, 9.175, 6.38], [5.554, 7.761, 5.083], [6.255, 2.058, 0.038], [8.126, 9.982, 8.19], [10.336, 7.565, 1.937], [7.509, 6.343, 8.371], [6.28, 6.069, 3.164], [7.98, 7.954, 3.802], [3.676, 5.091, 0.379], [8.717, 2.555, 5.884], [5.584, 1.127, 2.339], [5.6, 8.589, 2.561], [5.104, 7.417, 0.166], [3.731, 4.624, 3.002], [4.322, 1.572, 5.075], [8.511, 5.596, 0.345], [2.661, 10.165, 8.913], [8.104, 10.17, 5.148], [8.359, 3.961, 8.874], [8.059, 5.179, 5.847], [9.781, 8.626, 9.986], [3.798, 0.891, 0.457], [2.014, 8.448, 3.528], [6.089, 3.421, 6.061], [8.167, 7.765, 6.357], [1.704, 3.668, 1.574], [10.011, 6.146, 7.408], [10.38, 3.963, 3.459], [1.312, 0.528, 0.464], [7.411, 3.544, 3.78], [9.592, 0.751, 9.812], [1.857, 7.622, 8.524], [6.052, 5.046, 10.045], [1.934, 6.309, 1.765], [10.334, 8.782, 5.177], [9.481, 10.278, 1.676], [2.499, 6.507, 6.225], [5.522, 1.176, 7.401], [1.222, 2.655, 6.897], [2.406, 2.305, 9.244], [0.259, 9.844, 7.967], [1.986, 4.832, 8.261], [7.597, 8.083, 1.037], [0.706, 6.512, 4.224]], "Si": [[4.729, 5.989, 10.039], [8.728, 8.685, 5.107], [8.467, 6.302, 7.042], [2.348, 3.203, 7.876], [2.636, 6.311, 7.826], [4.898, 2.24, 6.391], [1.769, 9.2, 7.943], [9.49, 9.848, 8.964], [2.547, 0.864, 9.98], [7.604, 3.606, 5.394], [0.641, 2.889, 2.607], [1.125, 7.259, 2.829], [6.054, 8.471, 0.981], [5.436, 0.889, 0.741], [6.318, 7.591, 3.688], [7.659, 5.187, 9.589], [2.767, 4.897, 1.766], [10.28, 0.816, 0.75]], "Sr": [[5.805, 3.848, 1.877], [4.608, 5.43, 5.098], [0.267, 4.559, 5.752], [7.871, 1.154, 3.258], [8.729, 5.65, 2.804], [6.223, 9.479, 6.793], [0.086, 0.829, 5.759], [7.536, 1.859, 8.535], [0.091, 6.131, 9.832], [3.336, 0.343, 3.316]]}}, "structure_relaxed_by_dft": {"cubic_cell_side_angstrom": 10.547, "positions_angstrom": {"Al": [[9.257, 8.645, 1.15], [1.438, 7.943, 5.24]], "O": [[10.08, 2.27, 1.44], [5.901, 9.943, 0.268], [1.166, 1.71, 3.479], [3.836, 3.265, 7.168], [4.128, 6.314, 8.558], [2.155, 9.142, 6.404], [5.558, 7.801, 5.087], [6.225, 2.076, 0.036], [8.122, 9.943, 8.219], [10.34, 7.572, 1.993], [7.517, 6.377, 8.351], [6.268, 6.109, 3.158], [7.986, 7.982, 3.8], [3.696, 5.129, 0.411], [8.73, 2.548, 5.822], [5.534, 1.138, 2.332], [5.63, 8.639, 2.565], [5.14, 7.429, 0.196], [3.744, 4.618, 3.01], [4.316, 1.673, 5.036], [8.484, 5.569, 0.308], [2.649, 10.132, 8.911], [8.135, 10.176, 5.204], [8.313, 3.986, 8.79], [8.07, 5.169, 5.833], [9.805, 8.596, 10.016], [3.796, 0.872, 0.437], [2.024, 8.465, 3.545], [6.121, 3.411, 6.11], [8.188, 7.755, 6.337], [1.742, 3.665, 1.571], [10.016, 6.128, 7.377], [10.353, 4.025, 3.368], [1.307, 0.524, 0.462], [7.358, 3.54, 3.784], [9.576, 0.716, 9.822], [1.836, 7.578, 8.528], [6.036, 5.049, 10.012], [1.94, 6.308, 1.814], [10.346, 8.789, 5.163], [9.51, 10.305, 1.708], [2.566, 6.483, 6.239], [5.537, 1.114, 7.353], [1.238, 2.656, 6.88], [2.402, 2.26, 9.222], [0.239, 9.791, 7.971], [2.008, 4.815, 8.274], [7.628, 8.116, 1.038], [0.741, 6.514, 4.263]], "Si": [[4.738, 6.016, 10.06], [8.739, 8.692, 5.109], [8.472, 6.299, 7.021], [2.364, 3.177, 7.866], [2.651, 6.29, 7.834], [4.921, 2.227, 6.388], [1.749, 9.159, 7.958], [9.483, 9.808, 8.985], [2.539, 0.834, 9.979], [7.603, 3.606, 5.389], [0.611, 2.918, 2.563], [1.136, 7.265, 2.866], [6.087, 8.505, 0.995], [5.428, 0.898, 0.735], [6.319, 7.626, 3.692], [7.63, 5.191, 9.539], [2.779, 4.909, 1.788], [10.277, 0.829, 0.746]], "Sr": [[5.799, 3.844, 1.871], [4.668, 5.438, 5.08], [0.257, 4.52, 5.698], [7.769, 1.105, 3.331], [8.69, 5.673, 2.769], [6.196, 9.357, 6.931], [0.021, 0.829, 5.751], [7.517, 1.843, 8.552], [0.035, 6.082, 9.769], [3.316, 0.425, 3.332]]}}, "run_times": ["a learned potential's quench at 7 K/ps in LAMMPS, 4 melts to a run, 4 runs (398 to 401 atoms): 3,594 to 3,720 s each on 4 vCPUs (AMD EPYC).", "a learned potential's quench of 6 small cells in LAMMPS (81 atoms): 178 s on 4 vCPUs (AMD EPYC).", "r²SCAN relaxation, 6 runs (79 to 81 atoms): 24 to 103 s each on 16 vCPUs (AMD EPYC, Intel Xeon).", "r²SCAN single point, 6 runs (79 to 81 atoms): 6 to 18 s each on 16 vCPUs (AMD EPYC).", "HSE06 single point, 6 runs (79 to 81 atoms): 14 to 40 s each on 16 vCPUs (AMD EPYC, Intel Xeon)."]}